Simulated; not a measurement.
{"formula": "Ba2PtSi", "space_group": "P2_1/m", "property": "orbital make-up of the electronic states", "method": {"name": "r²SCAN, with Löwdin's projections of the states", "program": "our DFT code", "known_error": "In our tests on 61 crystals, our DFT code and VASP agreed within 0.05 eV on a centre and 1 point on a share nine times in ten, but another choice of orbitals often changes a share by 10 to 60% of itself, and typically moves a centre by 0.1 eV, or by 0.3 for an early metal's d and 0.7 for a metal's p."}, "notes": ["Our DFT code projects the states on free atoms' orbitals, made orthogonal by Löwdin's method, and our own script averages over energy, so counts and shares are approximate.", "A shell's centre is the mean energy of the middle 80% of its filled states, over all its element's atoms, and its marks are the means around their 10% and 90% points. Its count includes its share of the bonds, so a formally empty shell has one too.", "Energies are from the Fermi level, and states are counted down to −12 eV, or −17 for Ba 5p and Si 3p. A shell may have gaps between its marks, so its centre is a mean and needn't be a level. Weight in a distant band can pull a mark far out, and the centre too.", "Densities of states are of both spins, and are converged to about 5%, except beside narrow peaks and in dips. Those at the Fermi level are averaged over about 0.1 eV, so beside a steep edge they take in its tail.", "The rest of the states lies in shells that aren't named, such as most elements' outer s, or in no orbital, as between the atoms. Most metals' empty p shells aren't projected on, so their neighbours' counts and shares take in part of that weight.", "The empty d shell of Ba is projected on for the shares, and not for the counts.", "The d shell of Ba is wide enough to take in part of the neighbours' states, so its weight at the Fermi level can be too high.", "These states are calculated without spin–orbit coupling, which would split Ba 5p and Pt 5d."], "values": {"filled_shells": {"Ba 5p": {"electrons_per_atom": 6.0, "centre_eV": -14.15, "lower_mark_eV": -14.5, "upper_mark_eV": -13.8}, "Pt 5d": {"electrons_per_atom": 9.3, "centre_eV": -3.22, "lower_mark_eV": -4.2, "upper_mark_eV": -2.1}, "Si 3p": {"electrons_per_atom": 3.7, "centre_eV": -2.12, "lower_mark_eV": -5.0, "upper_mark_eV": -0.4}}, "states_at_the_fermi_level_per_eV_per_atom": 0.46, "mean_states_per_eV_per_atom_in_ranges_from_the_fermi_level": {"−1.5 to 0 eV": 0.62, "−0.3 to 0 eV": 0.5, "0 to 0.3 eV": 0.46, "0 to 1.5 eV": 0.73}, "shares_at_the_fermi_level_percent": {"Ba 5d": 56, "Si 3p": 19, "Pt 5d": 11, "the rest": 14}, "states_at_the_fermi_level_per_eV_per_atom_of_its_element": {"Ba 5d": 0.51, "Pt 5d": 0.2, "Si 3p": 0.35}}, "structure": {"cell": {"a": 5.97, "b": 4.553, "c": 9.346, "beta": 99.68}, "sites": [["Ba", "2e", 0.2265, 0.25, 0.4348], ["Ba", "2e", 0.7261, 0.25, 0.9167], ["Pt", "2e", 0.1828, 0.25, 0.773], ["Si", "2e", 0.7044, 0.25, 0.264]], "relaxed_in": "r²SCAN", "starting_structure": "a guess, made by putting other elements into a known structure and scaling its cell"}, "ground_state": {"method": "r²SCAN", "program": "our DFT code", "energy_above_hull_meV_per_atom": 71, "magnetic_order": "none"}, "notes_on_the_results": {"notes": ["Within 1.5 eV of the Fermi level the density of states, per eV and atom and averaged over about 0.1 eV, is highest (1.27) at the upper end of that range. Within 1.5 eV of the Fermi level it is lowest (0.38) at the lower end of that range."]}, "run_times": {"this_property": ["Our DFT code, r²SCAN single point with density of states, 2 runs (8 atoms, 192 k-points, 1,155-point k-mesh for the density of states): 27 to 35 s each on 16 vCPUs (AMD EPYC).", "Of these, the runs added for the analysis of the shells (methods run: r²SCAN) used 7.2 vCPU-minutes.", "Of these, the runs added for the analysis of the Fermi level (methods run: r²SCAN) used 9.3 vCPU-minutes.", "A calculation may also rest on runs that weren't added for it."]}}